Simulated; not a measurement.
{"material": "Fm-3m Pd(110) on Pmc2₁ InGaN₂(100) [wurtzite (11-20)]", "family": "metals on semiconductors and insulators", "design": {"substrate": "InGaN2", "film": "Pd", "fit": 1}, "method": "One abrupt interface between two stoichiometric slabs in vacuum, at 0 K, with the film strained to the substrate. Indices are on the axes of each space group's standard setting. Each crystal was relaxed beforehand in r²SCAN+rVV10 in VASP. The learned potential PET-MAD ranked its faces and endings, and with D3 chose the arrangement, and but for magnetic metals and some other magnets set the film's thinning and inner displacements and each slab's far face, which DFT holds as they are. r²SCAN+rVV10 in our DFT code (PAW, 480 eV, dipole correction) relaxed up to 6 Å on each side of the interface, and the same atoms of each slab alone, for up to three pairs of endings. The values are those of the pair with the highest work of separation less the cost of its two cuts, which is the potential's less what the bare slabs gain in DFT. Band edges are those of the unstrained bulk crystals in HSE06, plus any spin–orbit shift from r²SCAN in VASP, lined up by the atoms' potentials in each slab's middle, and followed to the interface along any field there.", "check_against_measurements": {"summary": "The barriers were compared with published measurements on 249 pairs, whatever face was measured and with a pair's two barriers related by its measured gap, and were 0.45 eV off for electrons and 0.53 for holes (root mean square), with the largest misses on wide gaps. Their differences between two substrates under one metal beat predicting none, though for electrons only narrowly without the gaps of over 5 eV, but those between two metals on one substrate didn't: they were 0.44 eV off against 0.38, though 70% of those measured at 0.2 eV or more had the right sign. The works were compared with those of 62 pairs, mostly from liquid drops on ceramics or glass and then raised by 28% (the median by which the solid metals' calculated surface energies exceed their liquids' measured surface tensions), and were 0.76 J/m² too high on average, most of all on nitrides, SiC and diamond, and their differences were worse than predicting none (1.04 against 0.54 J/m²). The dipole is unchecked. Where two metals' barriers were calculated to differ by 0.65 eV or more, the measured difference was typically a third of that, so a ranking of metals is the calculation's, and may not hold in real contacts. The 25 electron barriers that were calculated at 0.6 eV or less, with 1.5 eV or more for holes, were 0.5 eV too low on average. About a fifth of the library was added after this comparison: most of its magnets, ordered alloys and semimetals, every crystal of over 24 atoms, and those with Pr, Nd or a noble gas. Eleven electron barriers with those metals, seven of them Cr's, were then 0.77 eV off, or 0.43 without Cr on BN, which was 2.2 eV too low. Three more were stopped unfinished.", "properties": {"electron barrier": {"bar": "missed, with an error in a change of substrate of 0.63 eV, against a bar of 0.40 and 1.31 for predicting no change", "least_change_taken_as_resolved": "0.65 eV"}, "hole barrier": {"bar": "missed, with an error in a change of substrate of 0.80 eV, against a bar of 0.40 and 1.71 for predicting no change", "least_change_taken_as_resolved": "0.8 eV"}}, "failed": {"a barrier's change between two metals on one substrate": "an error of 0.44 eV, against a bar of 0.40 and 0.38 for predicting no change", "work of separation": "an error in a change of 1.04 J/m², against a bar of 0.45 and 0.54 for predicting no change"}}, "warnings": ["InGaN₂ is a small ordered cell, which stands for a crystal whose mixed atoms are usually disordered. Its gap and band edges may differ from a random one's by a few tenths of an eV.", "Nothing tests whether the two crystals would react, or whether this interface could be grown. Other faces, endings or oxygen contents can give very different values."], "caution": "Some of these results are doubtful; see the notes after them.", "substrate": {"formula": "InGaN2", "space_group": "Pmc2_1", "lattice_lengths_A": [3.341, 5.848, 5.45], "face": "(100)", "cells_in_the_ending": 1, "outer_planes_before_relaxing": "In₂N₂, Ga₂N₂ at 1.7 Å", "hse06_gap_eV": 1.59, "r2scan_rvv10_gap_without_spin_orbit_coupling_eV": 0.82, "spin_orbit_coupling_included": true, "bare_ionisation_energy_eV": 5.53, "bare_electron_affinity_eV": 3.94}, "film": {"formula": "Pd", "space_group": "Fm-3m", "lattice_lengths_A": [3.897, 3.897, 3.897], "face": "(110)", "cells_in_the_ending": 1, "outer_planes_before_relaxing": "Pd, Pd at 1.4 Å, Pd at 2.8 Å", "note": "The lattice lengths are the unstrained crystal's, and the bare levels the strained film's.", "bare_work_function_eV": 4.89}, "fit": "6 cells of Pd(110) on 2 of InGaN₂(100), with [1-10] along [001], in 63.7 Å² and 166 atoms; the film is strained by +0.1% and −1.1% in the plane and +0.7% along its normal", "values": {"electron_barrier_eV": 0.46, "hole_barrier_eV": 1.14, "work_of_separation_J_per_m2": 2.47, "shortest_distance_across_A": 2.08, "interface_dipole_eV": 0.5}, "standard_errors": {}, "definitions": {"electron_barrier_eV": "The substrate's conduction edge less the Fermi level.", "hole_barrier_eV": "The Fermi level less the substrate's valence edge.", "work_of_separation_J_per_m2": "The energy to part the interface into two relaxed slabs, with the film still strained.", "shortest_distance_across_A": "The shortest distance between an atom of the substrate and one of the film.", "interface_dipole_eV": "How far joining raises the film's levels against the substrate's, from where a common vacuum level puts them."}, "search": ["the learned potential PET-MAD, with D3's dispersion, relaxed 32 placings of 2 pairs of endings, and has a work of separation of 2.47 J/m² for this one", "InGaN₂ ends, before relaxing and in one cell of its face, in In₂N₂, Ga₂N₂ at 1.7 Å", "InGaN₂'s indices are on its ordered cell's axes, and its (100) is the (11-20) face of its parent wurtzite"], "other_endings": ["in the same DFT with InGaN₂ ending in Ga₂N₂, In₂N₂ at 1.7 Å, which ranks 0.19 J/m² behind: electron barrier 0.01 eV, hole barrier 1.59 eV, dipole −0.23 eV and work of separation 2.29 J/m² (its joined cell's furthest atom, of Ga, moved 0.23 Å; less sure, for charge in r²SCAN's own bands)"], "bonding": "shortest distance across 2.08 Å (Pd–N, the film's atom first); contacts within 1.17 times their covalent radii and 0.7 Å of both atoms' shortest: Pd–N 6.3 per nm² at 2.08–2.12 Å, Pd–In 9.4 per nm² at 2.51–2.99 Å", "structure": {"cell_A": [[5.45, 0.0, 0.0], [0.0, 11.697, 0.0], [0.0, 0.0, 48.0]], "symbols": "Ga Ga N N In In N N Ga Ga N N In In N N Ga Ga N N In In N N Ga Ga N N In In N N Ga Ga N N In In N N Ga Ga N N In In N N Ga Ga N N In In N N Ga Ga N N In In N N Ga Ga N N In In N N Ga Ga N N In In N N Ga Ga N N In In N N Ga Ga N N In In N N Ga Ga N N In In N N Ga Ga N N In In N N Pd Pd Pd Pd Pd Pd Pd Pd Pd Pd Pd Pd Pd Pd Pd Pd Pd Pd Pd Pd Pd Pd Pd Pd Pd Pd Pd Pd Pd Pd Pd Pd Pd Pd Pd Pd Pd Pd Pd Pd Pd Pd Pd Pd Pd Pd Pd Pd Pd Pd Pd Pd Pd Pd", "substrate_atoms": 112, "positions_from_the_learned_potential_A": [[2.82, 3.64, 7.0], [0.09, 2.21, 7.01], [4.62, 3.78, 6.68], [1.89, 2.07, 6.68], [5.43, 4.88, 8.32], [2.7, 0.97, 8.32], [2.15, 4.76, 8.42], [4.87, 1.09, 8.42], [2.74, 3.85, 10.1], [0.01, 2.0, 10.1], [4.68, 3.78, 10.04], [1.96, 2.07, 10.04], [0.0, 4.84, 11.73], [2.73, 1.01, 11.73], [2.17, 4.77, 11.73], [4.9, 1.08, 11.73], [2.73, 3.86, 13.4], [0.01, 1.99, 13.4], [4.68, 3.76, 13.4], [1.95, 2.09, 13.4], [0.0, 4.84, 15.07], [2.73, 1.01, 15.07], [2.17, 4.77, 15.07], [4.9, 1.08, 15.07], [2.73, 3.86, 16.74], [0.01, 1.99, 16.74], [4.68, 3.76, 16.74], [1.95, 2.09, 16.74], [0.0, 4.84, 18.41], [2.73, 1.01, 18.41], [2.17, 4.77, 18.41], [4.9, 1.08, 18.41], [2.73, 3.86, 20.08], [0.01, 1.99, 20.08], [4.68, 3.76, 20.08], [1.95, 2.09, 20.08], [0.0, 4.84, 21.75], [2.73, 1.01, 21.75], [2.17, 4.77, 21.75], [4.9, 1.08, 21.75], [2.73, 3.86, 23.42], [0.01, 1.99, 23.42], [4.68, 3.76, 23.42], [1.95, 2.09, 23.42], [0.0, 4.83, 25.08], [2.73, 1.01, 25.08], [2.17, 4.75, 25.08], [4.89, 1.1, 25.08], [2.72, 3.87, 26.77], [5.44, 1.98, 26.77], [4.66, 3.76, 26.79], [1.93, 2.09, 26.78], [5.42, 5.01, 28.31], [2.69, 0.83, 28.31], [2.11, 4.93, 28.26], [4.83, 0.91, 28.26], [2.82, 9.48, 7.0], [0.09, 8.06, 7.01], [4.62, 9.63, 6.68], [1.89, 7.91, 6.68], [5.43, 10.72, 8.32], [2.7, 6.82, 8.32], [2.15, 10.61, 8.42], [4.87, 6.94, 8.42], [2.74, 9.7, 10.1], [0.01, 7.85, 10.1], [4.68, 9.63, 10.04], [1.96, 7.92, 10.04], [0.0, 10.69, 11.73], [2.73, 6.86, 11.73], [2.17, 10.62, 11.73], [4.9, 6.93, 11.73], [2.73, 9.71, 13.4], [0.01, 7.84, 13.4], [4.68, 9.61, 13.4], [1.95, 7.93, 13.4], [0.0, 10.69, 15.07], [2.73, 6.86, 15.07], [2.17, 10.62, 15.07], [4.9, 6.93, 15.07], [2.73, 9.71, 16.74], [0.01, 7.84, 16.74], [4.68, 9.61, 16.74], [1.95, 7.93, 16.74], [0.0, 10.69, 18.41], [2.73, 6.86, 18.41], [2.17, 10.62, 18.41], [4.9, 6.93, 18.41], [2.73, 9.71, 20.08], [0.01, 7.84, 20.08], [4.68, 9.61, 20.08], [1.95, 7.93, 20.08], [0.0, 10.69, 21.75], [2.73, 6.86, 21.75], [2.17, 10.62, 21.75], [4.9, 6.93, 21.75], [2.73, 9.71, 23.42], [0.01, 7.84, 23.42], [4.68, 9.61, 23.42], [1.95, 7.93, 23.42], [5.44, 10.71, 25.11], [2.72, 6.83, 25.11], [2.16, 10.63, 25.07], [4.89, 6.91, 25.07], [2.71, 9.65, 26.7], [5.44, 7.89, 26.7], [4.64, 9.64, 26.76], [1.92, 7.9, 26.76], [5.38, 10.56, 28.6], [2.66, 6.98, 28.6], [2.09, 10.46, 28.34], [4.81, 7.08, 28.34], [1.99, 0.97, 41.32], [3.36, 10.72, 40.04], [1.99, 0.97, 38.62], [3.35, 10.72, 37.24], [1.99, 0.97, 35.89], [3.36, 10.65, 34.48], [1.98, 0.91, 33.25], [3.36, 10.77, 31.68], [1.84, 1.06, 30.65], [1.99, 8.76, 41.32], [3.36, 6.82, 40.04], [1.99, 8.77, 38.62], [3.35, 6.82, 37.24], [1.99, 8.77, 35.89], [3.34, 6.88, 34.46], [1.97, 8.79, 32.97], [3.28, 6.91, 31.54], [2.22, 9.15, 30.0], [1.99, 4.87, 41.32], [3.36, 2.92, 40.04], [1.99, 4.87, 38.62], [3.35, 2.92, 37.24], [1.99, 4.87, 35.89], [3.35, 2.92, 34.55], [2.0, 4.93, 33.09], [3.3, 2.87, 31.89], [1.97, 4.66, 30.32], [4.72, 0.97, 41.32], [0.63, 10.72, 40.04], [4.72, 0.97, 38.62], [0.62, 10.72, 37.24], [4.71, 0.97, 35.89], [0.61, 10.65, 34.46], [4.72, 0.91, 33.1], [0.55, 10.63, 31.55], [4.69, 1.17, 30.32], [4.72, 8.76, 41.32], [0.63, 6.82, 40.04], [4.72, 8.77, 38.62], [0.62, 6.82, 37.24], [4.71, 8.77, 35.89], [0.63, 6.88, 34.48], [4.7, 8.74, 32.97], [0.64, 6.76, 31.67], [4.94, 8.39, 30.0], [4.72, 4.87, 41.32], [0.63, 2.92, 40.04], [4.72, 4.87, 38.62], [0.62, 2.92, 37.24], [4.71, 4.87, 35.89], [0.63, 2.91, 34.55], [4.7, 4.93, 33.25], [0.57, 2.96, 31.9], [4.57, 4.77, 30.65]], "relaxed_positions_A": [[2.82, 3.64, 7.0], [0.09, 2.21, 7.01], [4.62, 3.78, 6.68], [1.89, 2.07, 6.68], [5.43, 4.88, 8.32], [2.7, 0.97, 8.32], [2.15, 4.76, 8.42], [4.87, 1.09, 8.42], [2.74, 3.85, 10.1], [0.01, 2.0, 10.1], [4.68, 3.78, 10.04], [1.96, 2.07, 10.04], [0.0, 4.84, 11.73], [2.73, 1.01, 11.73], [2.17, 4.77, 11.73], [4.9, 1.08, 11.73], [2.73, 3.86, 13.4], [0.01, 1.99, 13.4], [4.68, 3.76, 13.4], [1.95, 2.09, 13.4], [0.0, 4.84, 15.07], [2.73, 1.01, 15.07], [2.17, 4.77, 15.07], [4.9, 1.08, 15.07], [2.73, 3.86, 16.74], [0.01, 1.99, 16.74], [4.68, 3.76, 16.74], [1.95, 2.09, 16.74], [0.0, 4.84, 18.41], [2.73, 1.01, 18.41], [2.17, 4.77, 18.41], [4.9, 1.08, 18.41], [2.73, 3.86, 20.08], [0.01, 1.99, 20.08], [4.68, 3.76, 20.08], [1.95, 2.09, 20.08], [0.0, 4.84, 21.75], [2.73, 1.01, 21.75], [2.17, 4.77, 21.75], [4.9, 1.08, 21.75], [2.73, 3.86, 23.42], [0.01, 1.99, 23.42], [4.68, 3.76, 23.42], [1.95, 2.09, 23.42], [0.0, 4.83, 25.08], [2.73, 1.02, 25.08], [2.17, 4.75, 25.08], [4.89, 1.1, 25.08], [2.73, 3.86, 26.77], [5.45, 1.99, 26.77], [4.66, 3.76, 26.78], [1.94, 2.09, 26.78], [5.42, 5.0, 28.32], [2.69, 0.85, 28.31], [2.1, 4.93, 28.25], [4.83, 0.91, 28.25], [2.82, 9.48, 7.0], [0.09, 8.06, 7.01], [4.62, 9.63, 6.68], [1.89, 7.91, 6.68], [5.43, 10.72, 8.32], [2.7, 6.82, 8.32], [2.15, 10.61, 8.42], [4.87, 6.94, 8.42], [2.74, 9.7, 10.1], [0.01, 7.85, 10.1], [4.68, 9.63, 10.04], [1.96, 7.92, 10.04], [0.0, 10.69, 11.73], [2.73, 6.86, 11.73], [2.17, 10.62, 11.73], [4.9, 6.93, 11.73], [2.73, 9.71, 13.4], [0.01, 7.84, 13.4], [4.68, 9.61, 13.4], [1.95, 7.93, 13.4], [0.0, 10.69, 15.07], [2.73, 6.86, 15.07], [2.17, 10.62, 15.07], [4.9, 6.93, 15.07], [2.73, 9.71, 16.74], [0.01, 7.84, 16.74], [4.68, 9.61, 16.74], [1.95, 7.93, 16.74], [0.0, 10.69, 18.41], [2.73, 6.86, 18.41], [2.17, 10.62, 18.41], [4.9, 6.93, 18.41], [2.73, 9.71, 20.08], [0.01, 7.84, 20.08], [4.68, 9.61, 20.08], [1.95, 7.93, 20.08], [0.0, 10.69, 21.75], [2.73, 6.86, 21.75], [2.17, 10.62, 21.75], [4.9, 6.93, 21.75], [2.73, 9.71, 23.42], [0.01, 7.84, 23.42], [4.68, 9.61, 23.42], [1.95, 7.93, 23.42], [5.44, 10.71, 25.11], [2.72, 6.84, 25.11], [2.16, 10.63, 25.07], [4.89, 6.92, 25.07], [2.73, 9.66, 26.71], [5.45, 7.89, 26.71], [4.66, 9.64, 26.77], [1.94, 7.9, 26.77], [5.4, 10.57, 28.6], [2.67, 6.98, 28.6], [2.09, 10.47, 28.34], [4.82, 7.07, 28.34], [1.98, 0.97, 41.34], [3.34, 10.72, 40.06], [1.98, 0.97, 38.64], [3.34, 10.72, 37.26], [1.97, 0.97, 35.9], [3.35, 10.64, 34.49], [1.97, 0.9, 33.27], [3.34, 10.78, 31.68], [1.85, 1.07, 30.67], [1.98, 8.77, 41.34], [3.34, 6.82, 40.06], [1.98, 8.77, 38.64], [3.34, 6.82, 37.26], [1.97, 8.77, 35.9], [3.33, 6.89, 34.46], [1.96, 8.79, 32.95], [3.25, 6.89, 31.52], [2.2, 9.16, 30.0], [1.98, 4.87, 41.34], [3.34, 2.92, 40.06], [1.98, 4.87, 38.64], [3.34, 2.92, 37.26], [1.97, 4.87, 35.9], [3.34, 2.92, 34.56], [1.99, 4.93, 33.11], [3.29, 2.87, 31.9], [1.96, 4.65, 30.31], [4.71, 0.97, 41.34], [0.62, 10.72, 40.06], [4.7, 0.97, 38.64], [0.61, 10.72, 37.26], [4.7, 0.97, 35.9], [0.6, 10.64, 34.46], [4.71, 0.9, 33.11], [0.53, 10.64, 31.53], [4.69, 1.18, 30.31], [4.71, 8.77, 41.34], [0.62, 6.82, 40.06], [4.7, 8.77, 38.64], [0.61, 6.82, 37.26], [4.7, 8.77, 35.9], [0.62, 6.89, 34.48], [4.68, 8.74, 32.95], [0.62, 6.75, 31.67], [4.93, 8.38, 30.0], [4.71, 4.87, 41.34], [0.62, 2.92, 40.06], [4.7, 4.87, 38.64], [0.61, 2.92, 37.26], [4.7, 4.87, 35.9], [0.61, 2.92, 34.56], [4.69, 4.93, 33.27], [0.57, 2.96, 31.9], [4.58, 4.77, 30.67]], "largest_force_eV_per_A": 0.029}, "notes_on_the_results": {"known_limit": "Under InGaN₂(100), the ordered cell's planes have unlike shares of its two mixed elements, where a random alloy's are alike. So the bare levels and the values there belong to that ordering and ending, and needn't be the alloy's. Against measurements of liquid metals on crystals with a gap, this method's works of separation did worse than predicting no change. They are those of ideal, clean faces, and can be many times the measured ones, above all on diamond, SiC and nitrides."}, "run_times": ["structure search with the learned potential PET-MAD and D3 (166 atoms): 437 s on 16 vCPUs (AMD EPYC).", "r²SCAN+rVV10 potentials and edges of a bulk crystal in our DFT code (8 atoms): 4 s on 16 vCPUs (AMD EPYC).", "HSE06 band edges of a bulk crystal in our DFT code (8 atoms): 22 s on 16 vCPUs (AMD EPYC).", "r²SCAN+rVV10 relaxation of a slab in our DFT code, 5 runs (54 to 166 atoms): 43 to 538 s each on 16 vCPUs (AMD EPYC).", "r²SCAN+rVV10 single point of a slab in our DFT code, 2 runs (166 atoms): 275 to 311 s each on 60 vCPUs (AMD EPYC).", "r²SCAN+rVV10 single point of a slab in our DFT code, 3 runs (54 to 112 atoms): 35 to 260 s each on 16 vCPUs (AMD EPYC, Intel Xeon)."]}